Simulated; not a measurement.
{"formula": "Sr4Sb2O", "space_group": "I4/mmm", "property": "lattice thermal conductivity", "of": {"temperature_K": 300}, "method": {"name": "harmonic phonons by finite displacements in r²SCAN+rVV10", "program": "Our DFT code for the forces and phonopy 4.13 for the interpolation, with our own scripts for the force constants and sums", "known_error": "In our tests of r²SCAN, 11 of 136 crystals with a measured structure had an imaginary mode, and in 7 crystals whose lowest mode was at 20i to 73i cm⁻¹, VASP's lay within 9 cm⁻¹ of it."}, "notes": ["Wavevectors q are in the reciprocal axes of the conventional cell.", "The values leave out spin–orbit coupling.", "The remaining notes are on the crystal's structure and ground state.", "The gap in r²SCAN+rVV10 is typically 20 to 30% too narrow, by our tests.", "With spin–orbit coupling a gap in r²SCAN+rVV10 is usually too narrow, so it needn't be nearer the real one than the gap without."], "caution": "Some of these results are doubtful; see the notes after them.", "structure": {"cell": {"a": 4.957, "c": 17.214}, "sites": [["Sr", "4c", 0, 0.5, 0], ["Sr", "4e", 0, 0, 0.1682], ["Sb", "4e", 0, 0, 0.362], ["O", "2a", 0, 0, 0]], "relaxed_in": "r²SCAN+rVV10", "starting_structure": "a guess, made by putting other elements into another crystal's structure, and relaxing or resizing it with learned potentials"}, "values": {"conductivity_W_per_m_K": null}, "ground_state": {"method": "r²SCAN+rVV10", "program": "our DFT code", "energy_above_hull_meV_per_atom": 0, "magnetic_order": "none"}, "notes_on_the_results": {"notes": ["No conductivity was calculated, since the Boltzmann equation needs every phonon to be real.", "There are imaginary modes at 1 of the 4 wavevectors that were calculated. The lowest calculated mode is 34i cm⁻¹ at q = (1/2, 0, 1/2). It has 42% of its kinetic energy on Sr, 36% on O and 22% on Sb. O moves furthest. So the crystal would distort at 0 K, unless zero-point motion prevents it. Heat can make such a structure stable, which harmonic phonons can't show.", "The remaining notes are on the crystal's structure and ground state.", "The crystal's relaxation began in space group I4mm with 7 atoms in the primitive cell, and ended within 0.03 Å of the higher symmetry of space group I4/mmm."]}, "run_times": {"this_property": ["Our DFT code, r²SCAN+rVV10 single point (7 atoms, 200 k-points): 15 s on 4 vCPUs (AMD EPYC).", "Our DFT code, r²SCAN+rVV10 single point, 24 runs: from 12 s (7 atoms, 200 k-points) to 29 s (14 atoms, 100 k-points) on 16 vCPUs, summing to 8.1 min.", "Our DFT code, r²SCAN DFPT permittivity and Born charges with their ground state (7 atoms, 100 k-points, further k-points of its own for the field's response): 24 s on 16 vCPUs (AMD EPYC).", "phonopy, phonon spectrum and thermal properties from given force constants (7 atoms): 2 s on 4 vCPUs (AMD EPYC).", "phonopy, phonon density of states from given force constants (7 atoms): 1 s on 4 vCPUs (AMD EPYC).", "Together these used 2.3 vCPU-hours."]}}